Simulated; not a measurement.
{"material": "I4₁/amd YSi₂(101) on P2₁/c Bi₂O₃(10-1)", "family": "metals on semiconductors and insulators", "design": {"substrate": "Bi2O3", "film": "YSi2", "fit": 1}, "method": "One abrupt interface between two stoichiometric slabs in vacuum, at 0 K, with the film strained to the substrate. Indices are on the axes of each space group's standard setting. Each crystal was relaxed beforehand in r²SCAN+rVV10 in VASP. The learned potential PET-MAD ranked its faces and endings, and with D3 chose the arrangement, and but for magnetic metals and some other magnets set the film's thinning and inner displacements and each slab's far face, which DFT holds as they are. r²SCAN+rVV10 in our DFT code (PAW, 480 eV, dipole correction) relaxed up to 6 Å on each side of the interface, and the same atoms of each slab alone, for up to three pairs of endings. The values are those of the pair with the highest work of separation less the cost of its two cuts, which is the potential's less what the bare slabs gain in DFT. Band edges are those of the unstrained bulk crystals in HSE06, plus any spin–orbit shift, lined up by the atoms' potentials in each slab's middle, and followed to the interface along any field there. The spin–orbit shifts of Bi₂O₃ are HSE06's own, on that build. They're how far the whole zone's edges move, against the mean potential, when the coupling is turned on.", "check_against_measurements": {"summary": "The barriers were compared with published measurements on 249 pairs, whatever face was measured and with a pair's two barriers related by its measured gap, and were 0.45 eV off for electrons and 0.53 for holes (root mean square), with the largest misses on wide gaps. Their differences between two substrates under one metal beat predicting none, though for electrons only narrowly without the gaps of over 5 eV, but those between two metals on one substrate didn't: they were 0.44 eV off against 0.38, though 70% of those measured at 0.2 eV or more had the right sign. The works were compared with those of 62 pairs, mostly from liquid drops on ceramics or glass and then raised by 28% (the median by which the solid metals' calculated surface energies exceed their liquids' measured surface tensions), and were 0.76 J/m² too high on average, most of all on nitrides, SiC and diamond, and their differences were worse than predicting none (1.04 against 0.54 J/m²). The dipole is unchecked. Where two metals' barriers were calculated to differ by 0.65 eV or more, the measured difference was typically a third of that, so a ranking of metals is the calculation's, and may not hold in real contacts. The 25 electron barriers that were calculated at 0.6 eV or less, with 1.5 eV or more for holes, were 0.5 eV too low on average. About a fifth of the library was added after this comparison: most of its magnets, ordered alloys and semimetals, every crystal of over 24 atoms, and those with Pr, Nd or a noble gas. Eleven electron barriers with those metals, seven of them Cr's, were then 0.77 eV off, or 0.43 without Cr on BN, which was 2.2 eV too low. Three more were stopped unfinished.", "properties": {"electron barrier": {"bar": "missed, with an error in a change of substrate of 0.63 eV, against a bar of 0.40 and 1.31 for predicting no change", "least_change_taken_as_resolved": "0.65 eV"}, "hole barrier": {"bar": "missed, with an error in a change of substrate of 0.80 eV, against a bar of 0.40 and 1.71 for predicting no change", "least_change_taken_as_resolved": "0.8 eV"}}, "failed": {"a barrier's change between two metals on one substrate": "an error of 0.44 eV, against a bar of 0.40 and 0.38 for predicting no change", "work of separation": "an error in a change of 1.04 J/m², against a bar of 0.45 and 0.54 for predicting no change"}}, "known_limit": "Against measurements of liquid metals on crystals with a gap, this method's works of separation did worse than predicting no change. They are those of ideal, clean faces, and can be many times the measured ones, above all on diamond, SiC and nitrides.", "warnings": ["Nothing tests how far the two crystals would react in time, or whether this interface could be grown. Other faces, endings or oxygen contents can give very different values."], "caution": "Some of these results are doubtful; see the notes after them.", "substrate": {"formula": "Bi2O3", "space_group": "P2_1/c", "lattice_lengths_A": [5.869, 8.058, 7.445], "face": "(10-1)", "cells_in_the_ending": 1, "outer_planes_before_relaxing": "BiO, BiO at 0.7 Å, O at 1.0 Å, O₂ at 1.9 Å (the cut goes through a plane of Bi₂O₂, and leaves it partly filled, with BiO)", "on_the_relaxed_bare_face": "each element's outermost atom lies at a depth of 0.0 Å for O and 0.1 Å for Bi", "hse06_gap_eV": 2.94, "r2scan_rvv10_gap_without_spin_orbit_coupling_eV": 2.6, "spin_orbit_coupling_included": true, "bare_ionisation_energy_eV": 5.43, "bare_electron_affinity_eV": 2.49}, "film": {"formula": "YSi2", "space_group": "I4_1/amd", "lattice_lengths_A": [3.953, 3.953, 14.593], "face": "(101)", "cells_in_the_ending": 1, "outer_planes_before_relaxing": "Y, Si at 0.6 Å, Si at 1.3 Å, Si at 1.6 Å", "on_the_relaxed_bare_face": "each element's outermost atom lies at a depth of 0.0 Å for Y and 0.3 Å for Si", "note": "The lattice lengths are the unstrained crystal's, and the bare levels the strained film's.", "bare_work_function_eV": 2.87}, "fit": "4 cells of YSi₂(101) on 2 of Bi₂O₃(10-1), with [010] along [010], in 120.8 Å² and 236 atoms; the film is strained by +1.9% and −0.9% in the plane and −0.4% along its normal", "values": {"electron_barrier_eV": 0.37, "hole_barrier_eV": 2.57, "work_of_separation_J_per_m2": 1.2, "shortest_distance_across_A": 1.66, "interface_dipole_eV": 0.02}, "standard_errors": {}, "definitions": {"electron_barrier_eV": "The substrate's conduction edge less the Fermi level.", "hole_barrier_eV": "The Fermi level less the substrate's valence edge.", "work_of_separation_J_per_m2": "The energy to part the interface into two relaxed slabs, with the film still strained.", "shortest_distance_across_A": "The shortest distance between an atom of the substrate and one of the film.", "interface_dipole_eV": "How far joining raises the film's levels against the substrate's, from where a common vacuum level puts them."}, "search": ["the learned potential PET-MAD, with D3's dispersion, relaxed 96 placings of 3 pairs of endings, and has a work of separation of 1.32 J/m² for this one", "Bi₂O₃ ends, before relaxing and in one cell of its face, in BiO, BiO at 0.7 Å, O at 1.0 Å, O₂ at 1.9 Å (the cut goes through a plane of Bi₂O₂, and leaves it partly filled, with BiO)", "YSi₂ ends, before relaxing and in one cell of its face, in Y, Si at 0.6 Å, Si at 1.3 Å, Si at 1.6 Å"], "other_endings": ["in the same DFT with YSi₂ ending in Si, Y at 0.6 Å, Y at 1.6 Å, Si at 2.2 Å, which ranks 0.41 J/m² behind: electron barrier 0.53 eV, hole barrier 2.41 eV, dipole +0.59 eV and work of separation 0.72 J/m², with a bare work function of 3.61 eV for YSi₂ and Y–O nearest across (its joined cell's furthest atom, of O, moved 0.74 Å)", "in the same DFT with YSi₂ ending in Si, Si at 0.3 Å, Si at 1.0 Å, Y at 1.6 Å, which ranks 0.53 J/m² behind: electron barrier 0.77 eV, hole barrier 2.16 eV, dipole +1.49 eV and work of separation 0.61 J/m², with a bare work function of 4.75 eV for YSi₂ and Si–O nearest across (its joined cell's furthest atom, of O, moved 0.56 Å; less sure, for the start of a reaction or of mixing)"], "bonding": "shortest distance across 1.66 Å (Si–O, the film's atom first); contacts within 1.17 times their covalent radii and 0.7 Å of both atoms' shortest: Si–O 0.8 per nm² at 1.66 Å, Y–O 6.6 per nm² at 2.10–2.33 Å, Si–Bi 2.5 per nm² at 2.58–2.99 Å", "structure": {"cell_A": [[0.0, 8.058, 0.0], [-14.99, 0.0, 0.0], [0.0, 0.0, 48.0]], "symbols": "Bi O Bi O O O O Bi Bi O O Bi Bi O O O O Bi Bi O O Bi Bi O O O O Bi Bi O O Bi Bi O O O O Bi Bi O O Bi Bi O O O O Bi Bi O O Bi Bi O O O O Bi Bi O O Bi Bi O O O O Bi O Bi Bi O Bi O O O O Bi Bi O O Bi Bi O O O O Bi Bi O O Bi Bi O O O O Bi Bi O O Bi Bi O O O O Bi Bi O O Bi Bi O O O O Bi Bi O O Bi Bi O O O O Bi Bi O O Bi Bi O O O O Bi O Bi Y Si Si Si Si Y Y Si Si Si Si Y Y Si Si Si Si Y Y Si Si Si Si Y Y Si Si Si Si Y Y Si Si Si Si Y Y Si Si Si Si Y Y Si Si Si Si Y Y Si Si Si Si Y Y Si Si Si Si Y Y Si Si Si Si Y Y Si Si Si Si Y Y Si Si Si Si Y Y Si Si Si Si Y Y Si Si Si Si Y Y Si Si Si Si Y", "substrate_atoms": 140, "positions_from_the_learned_potential_A": [[-2.25, 4.45, 7.02], [-0.09, 3.69, 6.9], [-6.54, 5.33, 7.61], [-4.41, 4.64, 7.82], [-1.32, 6.12, 7.93], [-5.39, 1.76, 8.99], [-2.17, 3.45, 8.84], [-0.13, 2.29, 9.05], [-4.8, 7.83, 9.55], [-6.64, 4.28, 9.45], [-2.56, 0.3, 9.69], [-4.3, 3.64, 9.72], [-1.56, 6.57, 10.14], [-6.99, 7.62, 10.37], [-3.75, 5.73, 10.62], [-0.35, 2.38, 11.25], [-4.62, 0.34, 11.6], [-2.72, 1.5, 11.8], [-7.4, 4.37, 12.22], [-1.59, 7.82, 12.28], [-5.19, 3.8, 12.33], [-6.88, 0.35, 12.37], [-4.05, 5.54, 12.8], [-2.15, 4.41, 13.05], [-6.41, 6.44, 13.27], [-2.98, 1.62, 14.02], [-7.25, 3.64, 14.24], [-5.34, 2.52, 14.5], [-2.47, 7.69, 14.92], [-4.21, 4.29, 14.95], [-0.26, 0.26, 15.04], [-2.0, 3.66, 15.07], [-6.63, 6.55, 15.49], [-4.72, 7.67, 15.74], [-1.49, 5.65, 15.96], [-5.55, 2.41, 16.71], [-2.32, 0.38, 16.93], [-0.42, 1.51, 17.19], [-5.04, 4.4, 17.61], [-6.79, 7.8, 17.64], [-2.83, 3.77, 17.73], [-4.58, 0.37, 17.76], [-1.71, 5.54, 18.18], [-7.29, 4.41, 18.43], [-4.06, 6.44, 18.65], [-0.63, 1.62, 19.4], [-4.9, 3.64, 19.62], [-2.99, 2.52, 19.88], [-0.17, 7.65, 20.24], [-1.92, 4.27, 20.57], [-5.42, 0.25, 20.44], [-7.17, 3.67, 20.44], [-4.33, 6.51, 20.86], [-2.37, 7.54, 21.14], [-6.59, 5.68, 21.26], [-3.16, 2.32, 22.14], [-7.55, 0.51, 22.32], [-5.49, 1.5, 22.49], [-2.43, 4.32, 22.89], [-4.58, 7.77, 23.06], [-0.38, 3.75, 23.29], [-2.29, 0.2, 23.15], [-6.83, 5.74, 23.43], [-4.97, 4.84, 23.74], [-1.75, 6.39, 24.19], [-5.72, 2.26, 24.73], [-2.62, 3.9, 25.65], [-0.33, 1.88, 25.26], [-7.36, 4.54, 25.57], [-5.0, 4.11, 25.79], [-9.74, 4.45, 7.02], [-7.58, 3.69, 6.9], [-14.03, 5.33, 7.61], [-11.91, 4.64, 7.82], [-8.82, 6.12, 7.93], [-12.89, 1.76, 8.99], [-9.67, 3.45, 8.84], [-7.62, 2.29, 9.05], [-12.3, 7.83, 9.55], [-14.13, 4.28, 9.45], [-10.06, 0.3, 9.69], [-11.79, 3.64, 9.72], [-9.05, 6.57, 10.14], [-14.48, 7.62, 10.37], [-11.25, 5.73, 10.62], [-7.85, 2.38, 11.25], [-12.11, 0.34, 11.6], [-10.22, 1.5, 11.8], [-14.9, 4.37, 12.22], [-9.09, 7.82, 12.28], [-12.69, 3.8, 12.33], [-14.38, 0.35, 12.37], [-11.55, 5.54, 12.8], [-9.64, 4.41, 13.05], [-13.91, 6.44, 13.27], [-10.48, 1.62, 14.02], [-14.74, 3.64, 14.24], [-12.83, 2.52, 14.5], [-9.96, 7.69, 14.92], [-11.71, 4.29, 14.95], [-7.75, 0.26, 15.04], [-9.5, 3.66, 15.07], [-14.12, 6.55, 15.49], [-12.21, 7.67, 15.74], [-8.99, 5.65, 15.96], [-13.05, 2.41, 16.71], [-9.82, 0.38, 16.93], [-7.91, 1.51, 17.19], [-12.54, 4.4, 17.61], [-14.28, 7.8, 17.64], [-10.32, 3.77, 17.73], [-12.07, 0.37, 17.76], [-9.2, 5.54, 18.18], [-14.79, 4.41, 18.43], [-11.56, 6.44, 18.65], [-8.13, 1.62, 19.4], [-12.39, 3.64, 19.62], [-10.49, 2.52, 19.88], [-7.64, 7.74, 20.29], [-9.39, 4.26, 20.38], [-12.97, 0.17, 20.43], [-14.59, 3.65, 20.42], [-11.76, 6.5, 20.82], [-9.82, 7.6, 21.14], [-14.11, 5.64, 21.34], [-10.52, 2.3, 22.23], [-0.09, 0.35, 22.28], [-13.14, 1.29, 22.55], [-10.41, 4.29, 23.02], [-11.89, 7.65, 22.94], [-7.94, 3.88, 23.02], [-9.81, 0.32, 23.13], [-14.05, 5.46, 23.57], [-12.49, 4.03, 23.49], [-9.59, 7.11, 25.52], [-13.55, 0.97, 24.68], [-10.06, 3.78, 25.06], [-7.87, 2.54, 24.85], [-14.67, 5.06, 26.08], [-11.88, 2.15, 25.95], [-10.02, 4.59, 41.1], [-4.63, 4.59, 40.87], [-6.98, 4.59, 40.35], [-8.18, 6.61, 39.92], [-3.01, 4.59, 39.13], [-5.38, 6.61, 38.6], [-8.8, 4.59, 37.59], [-3.7, 4.6, 36.93], [-5.98, 4.59, 36.35], [-7.15, 6.61, 36.04], [-9.45, 6.58, 35.41], [-4.31, 6.62, 34.77], [-7.8, 4.59, 33.82], [-10.16, 6.64, 33.18], [-4.95, 4.59, 32.55], [-6.11, 6.6, 32.24], [-8.41, 6.61, 31.66], [-3.26, 6.6, 31.01], [-6.69, 4.6, 30.04], [-8.96, 6.57, 29.39], [-3.82, 4.56, 28.92], [-4.85, 6.5, 28.07], [-7.16, 6.76, 27.87], [-9.3, 5.28, 26.44], [-2.53, 2.57, 41.1], [-12.12, 2.57, 40.87], [-14.48, 2.58, 40.35], [-0.69, 4.59, 39.92], [-10.51, 2.57, 39.13], [-12.87, 4.59, 38.6], [-1.31, 2.57, 37.59], [-11.2, 2.59, 36.93], [-13.47, 2.58, 36.35], [-14.64, 4.6, 36.04], [-1.95, 4.57, 35.41], [-11.8, 4.6, 34.77], [-0.3, 2.57, 33.82], [-2.66, 4.62, 33.18], [-12.45, 2.58, 32.55], [-13.63, 4.58, 32.25], [-0.92, 4.6, 31.59], [-10.73, 4.62, 31.0], [-14.3, 2.61, 29.94], [-1.48, 4.66, 29.27], [-11.25, 2.62, 28.72], [-12.52, 4.66, 28.5], [-14.1, 3.79, 26.96], [-2.26, 2.59, 27.44], [-10.02, 0.56, 41.1], [-4.63, 0.56, 40.87], [-6.98, 0.56, 40.35], [-8.18, 2.58, 39.92], [-3.01, 0.56, 39.13], [-5.38, 2.58, 38.6], [-8.8, 0.56, 37.59], [-3.7, 0.57, 36.93], [-5.98, 0.56, 36.35], [-7.15, 2.58, 36.04], [-9.45, 2.55, 35.41], [-4.31, 2.59, 34.77], [-7.8, 0.56, 33.82], [-10.16, 2.61, 33.18], [-4.95, 0.56, 32.55], [-6.11, 2.58, 32.26], [-8.4, 2.57, 31.63], [-3.22, 2.59, 31.06], [-6.7, 0.54, 30.09], [-8.99, 2.65, 29.36], [-3.85, 0.48, 28.73], [-5.03, 2.53, 28.48], [-7.32, 2.4, 27.81], [-9.45, 0.4, 27.21], [-2.53, 6.6, 41.1], [-12.12, 6.6, 40.87], [-14.48, 6.61, 40.35], [-0.69, 0.56, 39.92], [-10.51, 6.6, 39.13], [-12.87, 0.57, 38.6], [-1.31, 6.6, 37.59], [-11.2, 6.62, 36.93], [-13.47, 6.61, 36.35], [-14.64, 0.57, 36.04], [-1.95, 0.54, 35.41], [-11.8, 0.57, 34.77], [-0.3, 6.6, 33.82], [-2.66, 0.59, 33.18], [-12.45, 6.61, 32.55], [-13.61, 0.57, 32.2], [-0.91, 0.57, 31.62], [-10.79, 0.58, 30.94], [-14.22, 6.62, 30.04], [-1.61, 0.51, 29.39], [-11.29, 6.65, 28.67], [-12.65, 0.62, 28.27], [-0.05, 0.23, 27.67], [-1.68, 5.87, 26.23]], "relaxed_positions_A": [[-2.25, 4.45, 7.02], [-0.09, 3.69, 6.9], [-6.54, 5.33, 7.61], [-4.41, 4.64, 7.82], [-1.32, 6.12, 7.93], [-5.39, 1.76, 8.99], [-2.17, 3.45, 8.84], [-0.13, 2.29, 9.05], [-4.8, 7.83, 9.55], [-6.64, 4.28, 9.45], [-2.56, 0.3, 9.69], [-4.3, 3.64, 9.72], [-1.56, 6.57, 10.14], [-6.99, 7.62, 10.37], [-3.75, 5.73, 10.62], [-0.35, 2.38, 11.25], [-4.62, 0.34, 11.6], [-2.72, 1.5, 11.8], [-7.4, 4.37, 12.22], [-1.59, 7.82, 12.28], [-5.19, 3.8, 12.33], [-6.88, 0.35, 12.37], [-4.05, 5.54, 12.8], [-2.15, 4.41, 13.05], [-6.41, 6.44, 13.27], [-2.98, 1.62, 14.02], [-7.25, 3.64, 14.24], [-5.34, 2.52, 14.5], [-2.47, 7.69, 14.92], [-4.21, 4.29, 14.95], [-0.26, 0.26, 15.04], [-2.0, 3.66, 15.07], [-6.63, 6.55, 15.49], [-4.72, 7.67, 15.74], [-1.49, 5.65, 15.96], [-5.55, 2.41, 16.71], [-2.32, 0.38, 16.93], [-0.42, 1.51, 17.19], [-5.04, 4.4, 17.61], [-6.79, 7.8, 17.64], [-2.83, 3.77, 17.73], [-4.58, 0.37, 17.76], [-1.71, 5.54, 18.18], [-7.29, 4.41, 18.43], [-4.06, 6.44, 18.65], [-0.63, 1.62, 19.4], [-4.9, 3.64, 19.62], [-2.99, 2.52, 19.88], [-0.15, 7.66, 20.27], [-1.87, 4.26, 20.38], [-5.43, 0.2, 20.39], [-7.18, 3.69, 20.48], [-4.34, 6.44, 20.86], [-2.42, 7.53, 21.12], [-6.67, 5.7, 21.28], [-3.27, 2.21, 22.07], [-7.59, 0.48, 22.27], [-5.52, 1.51, 22.45], [-2.52, 4.3, 23.19], [-4.61, 7.77, 22.99], [-0.43, 3.8, 23.16], [-2.4, 0.24, 23.08], [-6.87, 5.78, 23.5], [-5.02, 4.85, 23.73], [-2.01, 6.25, 24.11], [-5.74, 2.25, 24.66], [-2.69, 3.87, 25.44], [-0.41, 0.63, 25.61], [-7.32, 4.56, 25.5], [-5.02, 4.04, 25.8], [-9.74, 4.45, 7.02], [-7.58, 3.69, 6.9], [-14.03, 5.33, 7.61], [-11.91, 4.64, 7.82], [-8.82, 6.12, 7.93], [-12.89, 1.76, 8.99], [-9.67, 3.45, 8.84], [-7.62, 2.29, 9.05], [-12.3, 7.83, 9.55], [-14.13, 4.28, 9.45], [-10.06, 0.3, 9.69], [-11.79, 3.64, 9.72], [-9.05, 6.57, 10.14], [-14.48, 7.62, 10.37], [-11.25, 5.73, 10.62], [-7.85, 2.38, 11.25], [-12.11, 0.34, 11.6], [-10.22, 1.5, 11.8], [-14.9, 4.37, 12.22], [-9.09, 7.82, 12.28], [-12.69, 3.8, 12.33], [-14.38, 0.35, 12.37], [-11.55, 5.54, 12.8], [-9.64, 4.41, 13.05], [-13.91, 6.44, 13.27], [-10.48, 1.62, 14.02], [-14.74, 3.64, 14.24], [-12.83, 2.52, 14.5], [-9.96, 7.69, 14.92], [-11.71, 4.29, 14.95], [-7.75, 0.26, 15.04], [-9.5, 3.66, 15.07], [-14.12, 6.55, 15.49], [-12.21, 7.67, 15.74], [-8.99, 5.65, 15.96], [-13.05, 2.41, 16.71], [-9.82, 0.38, 16.93], [-7.91, 1.51, 17.19], [-12.54, 4.4, 17.61], [-14.28, 7.8, 17.64], [-10.32, 3.77, 17.73], [-12.07, 0.37, 17.76], [-9.2, 5.54, 18.18], [-14.79, 4.41, 18.43], [-11.56, 6.44, 18.65], [-8.13, 1.62, 19.4], [-12.39, 3.64, 19.62], [-10.49, 2.52, 19.88], [-7.65, 7.71, 20.28], [-9.4, 4.28, 20.34], [-12.98, 0.18, 20.36], [-14.65, 3.66, 20.46], [-11.81, 6.52, 20.85], [-9.94, 7.72, 21.06], [-14.16, 5.68, 21.39], [-10.47, 2.35, 22.23], [-0.12, 0.38, 22.27], [-13.22, 1.37, 22.63], [-10.36, 4.36, 23.04], [-11.96, 7.69, 22.88], [-7.94, 3.91, 23.0], [-9.86, 0.36, 23.08], [-14.09, 5.38, 23.56], [-12.49, 4.03, 23.41], [-9.46, 7.09, 25.67], [-13.45, 1.07, 24.72], [-9.97, 3.9, 25.05], [-7.89, 2.59, 24.84], [-15.07, 4.51, 26.3], [-11.9, 2.16, 25.92], [-9.78, 4.67, 41.15], [-4.39, 4.67, 40.93], [-6.74, 4.68, 40.41], [-7.94, 6.69, 39.97], [-2.77, 4.67, 39.18], [-5.14, 6.69, 38.65], [-8.56, 4.67, 37.65], [-3.46, 4.69, 36.99], [-5.74, 4.68, 36.41], [-6.91, 6.7, 36.09], [-9.21, 6.67, 35.46], [-4.07, 6.7, 34.83], [-7.56, 4.67, 33.88], [-9.92, 6.72, 33.24], [-4.71, 4.68, 32.6], [-5.84, 6.69, 32.24], [-8.16, 6.7, 31.72], [-2.99, 6.69, 31.04], [-6.48, 4.7, 30.08], [-8.76, 6.69, 29.45], [-3.53, 4.61, 28.8], [-4.65, 6.56, 27.98], [-6.99, 6.79, 27.9], [-9.19, 5.24, 26.62], [-2.29, 2.66, 41.15], [-11.88, 2.66, 40.93], [-14.24, 2.66, 40.41], [-0.45, 4.68, 39.97], [-10.27, 2.66, 39.18], [-12.63, 4.68, 38.65], [-1.07, 2.66, 37.65], [-10.96, 2.67, 36.99], [-13.23, 2.66, 36.41], [-14.4, 4.68, 36.09], [-1.71, 4.65, 35.46], [-11.56, 4.69, 34.83], [-0.06, 2.66, 33.88], [-2.42, 4.71, 33.24], [-12.21, 2.66, 32.6], [-13.39, 4.66, 32.31], [-0.7, 4.64, 31.68], [-10.52, 4.73, 31.08], [-14.07, 2.67, 30.09], [-1.26, 4.74, 29.39], [-10.98, 2.78, 28.7], [-12.27, 4.81, 28.44], [-13.93, 3.69, 27.18], [-1.77, 2.76, 27.27], [-9.78, 0.64, 41.15], [-4.39, 0.64, 40.93], [-6.74, 0.65, 40.41], [-7.94, 2.66, 39.97], [-2.77, 0.64, 39.18], [-5.14, 2.66, 38.65], [-8.56, 0.64, 37.65], [-3.46, 0.66, 36.99], [-5.74, 0.65, 36.41], [-6.91, 2.67, 36.09], [-9.21, 2.64, 35.46], [-4.07, 2.67, 34.83], [-7.56, 0.64, 33.88], [-9.92, 2.69, 33.24], [-4.71, 0.65, 32.6], [-5.86, 2.67, 32.28], [-8.16, 2.67, 31.7], [-3.02, 2.69, 31.07], [-6.51, 0.66, 30.14], [-8.77, 2.77, 29.45], [-3.46, 0.52, 28.48], [-4.78, 2.53, 28.45], [-7.09, 2.55, 27.86], [-9.3, 0.47, 27.19], [-2.29, 6.69, 41.15], [-11.88, 6.69, 40.93], [-14.24, 6.69, 40.41], [-0.45, 0.65, 39.97], [-10.27, 6.68, 39.18], [-12.63, 0.65, 38.65], [-1.07, 6.68, 37.65], [-10.96, 6.7, 36.99], [-13.23, 6.69, 36.41], [-14.4, 0.65, 36.09], [-1.71, 0.62, 35.46], [-11.56, 0.66, 34.83], [-0.06, 6.68, 33.88], [-2.42, 0.68, 33.24], [-12.21, 6.69, 32.6], [-13.38, 0.65, 32.3], [-0.69, 0.63, 31.7], [-10.56, 0.68, 31.05], [-14.0, 6.63, 30.24], [-1.34, 0.67, 29.47], [-11.03, 6.76, 28.84], [-12.29, 0.72, 28.39], [0.41, 0.14, 28.01], [-1.8, 5.87, 26.22]], "largest_force_eV_per_A": 0.078}, "notes_on_the_results": {"warnings": ["Bi₂O₃'s bare levels, and so the dipole, are those of its partly filled plane, and may be far from a real surface's. So may the line-up, where the crystals hardly bond.", "The joined cell has rearranged, moving an atom of Bi in Bi₂O₃ by 1.9 Å and an atom of Si in YSi₂ by 1.4 Å, and another search could end elsewhere.", "The crystals have begun to react or mix, and the values include that. These atoms have lost at least half of their shortest bonds to their own crystal, and are bonded to the other: 1 Bi of Bi₂O₃ (from O to Si), 1 O of Bi₂O₃ (from Bi to Y), 1 O of Bi₂O₃ (from Bi to Si) and 1 Si of YSi₂ (from Si to O).", "The comparison with measurements had no search of the whole zone, and took every spin–orbit shift from r²SCAN, so it doesn't test how the edges of Bi₂O₃ are found here."]}, "run_times": ["structure search with the learned potential PET-MAD and D3 (236 atoms): 883 s on 16 vCPUs (AMD EPYC).", "r²SCAN+rVV10 potentials and edges of a bulk crystal in our DFT code (20 atoms): 8 s on 16 vCPUs (AMD EPYC).", "HSE06 band edges of a bulk crystal in our DFT code (20 atoms): 19 s on 60 vCPUs (Intel Xeon).", "r²SCAN+rVV10 relaxation of a slab in our DFT code, 7 runs (96 to 236 atoms): 77 to 1,602 s each on 16 vCPUs (AMD EPYC).", "r²SCAN+rVV10 single point of a slab in our DFT code, 3 runs (236 atoms): 183 to 371 s each on 60 vCPUs (AMD EPYC, Intel Xeon).", "r²SCAN+rVV10 single point of a slab in our DFT code, 4 runs (96 to 140 atoms): 33 to 127 s each on 16 vCPUs (AMD EPYC).", "HSE06 band edges of Bi₂O₃, at listed points and over the zone, in our DFT code (20 atoms): 18 s on 16 vCPUs (AMD EPYC).", "HSE06 band edges of Bi₂O₃ over the zone, without and with spin–orbit coupling, each started from r²SCAN, in our DFT code (20 atoms): 169 s on 16 vCPUs (Intel Xeon)."]}